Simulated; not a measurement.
{"series": "Pairs of Si on a site of C with a defect between the sites in 4H-SiC, at the charge -1", "what_changes": "the partner", "about": "These values are gathered from the members' own records, and the series may have further members that aren't given here. A pair of members is compared in the methods that have both. The methods disagree on it if two put it in opposite orders, each by more than any stated margin, and it's otherwise too close to tell if one is within that margin. Signs are counted likewise. A percentage is null where the mean size is within the margin. Agreement between methods doesn't show that they're right.", "quantities": [{"quantity": "the relaxation volume with the Fermi level tied to the valence band's edge, in Å³", "methods_and_checks": ["Plane-wave PAW DFT, from supercells' stresses, with each method on its own lattice. Against measurements, and as a share of their mean size, HSE06 missed the volumes of 12 dopants in Si, Ge, GaAs and diamond by 20% on average, the pressure shifts of 16 levels in Si, Ge, GaAs and InP by 19%, and the traceless dipoles of 6 defects in Si and diamond by 26%, with every clear sign right. Most of those levels' shifts are largely the band's own. No other host was checked, and so no oxide or nitride."], "members": [{"member": "an interstitial F", "HSE06": 23.6, "DD-r²SCAN": 23.9, "r²SCAN": 24.2}, {"member": "an interstitial H", "HSE06": 18.1, "DD-r²SCAN": 18.3, "r²SCAN": 18.5}, {"member": "an interstitial N", "note": "At the charge -1 the two parts aren't bonded to each other, but lie on opposite sides of one Si.", "HSE06": 25.5, "DD-r²SCAN": 25.7, "r²SCAN": 26.0}], "agreement": {"margin": 0.7, "all methods": {"on_each_member's_sign": {"agree": 3, "disagree": 0}, "on_each_pair's_order": {"agree": 3, "disagree": 0}}, "DD-r²SCAN against HSE06": {"on_each_member's_sign": {"agree": 3, "disagree": 0}, "on_each_pair's_order": {"agree": 3, "disagree": 0}, "mean_difference": 0.233, "mean_absolute_difference_as_percent_of_the_mean_size": 1.0, "mean_absolute_difference_in_changes_between_members_as_percent_of_their_mean_size": 1.4}, "r²SCAN against HSE06": {"on_each_member's_sign": {"agree": 3, "disagree": 0}, "on_each_pair's_order": {"agree": 3, "disagree": 0}, "mean_difference": 0.5, "mean_absolute_difference_as_percent_of_the_mean_size": 2.2, "mean_absolute_difference_in_changes_between_members_as_percent_of_their_mean_size": 2.7}}}]}